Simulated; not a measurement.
{"film": "amorphous Ga–Zn oxide (Ga:Zn = 1:2)", "defect": "one H in an oxygen vacancy", "series": "Single H atoms in oxygen vacancies in amorphous Ga–Zn oxide (Ga:Zn = 1:2), from site to site", "method": "Plane-wave PAW DFT in our DFT code, at the one k-point (¼, ¼, ¼) and at the film's own fixed lattice. r²SCAN found the structures, with the middle of a smooth cutoff at 330 eV in the searches and then at 540 eV. HSE06, DD-PBE0 and HISS are single points at those structures, at 510 eV. DD-PBE0 has 1/ε∞ = 0.302 of exact exchange, by the film's calculated ε∞, and HISS is a double range-separated hybrid. An even number of electrons was relaxed without spin, and then tested for a lower magnetic state in r²SCAN, but in the hybrids only at saddles with a narrow gap. \"HSE06, relaxed\" is no single point, but has each structure converged again in HSE06. At each charge DFT relaxed starting structures about the site, and for a full shell that stayed there a learned potential proposed more. The lowest form at the site was taken, which needn't be the lowest in the cell. Where hops were searched, it then settled, step by step, into any lower minimum that it reaches with its electrons kept, either over less than 0.2 eV or, if that minimum is no hop away, by a way no higher than its lowest hop. Values are for the settled form unless they say otherwise. Only forms with the H on metal were searched, and a hydroxyl beside trapped electrons may lie lower. Further electrons count as the defect's if a metal within 4.2 Å of the H has a good share of them, so their trap may be a new bond beside it. Some starts at −1 moved metals or an O by 1 to 3 Å to make room for one, and how fast such a form arises is unknown. The learned potential followed up only the first round of those starts, and only where that gave a new or lower form. A hop moves an O or H by over 1.5 Å to another site, or changes what an H is bonded to. It keeps any trapped electrons at every minimum and saddle on its way, and in r²SCAN has a barrier back of at least 0.15 eV. Its barrier is r²SCAN's highest saddle over the start, with no zero-point energy or correction for images. Where it has several, those within 0.1 eV of that one were tested too, and some lower ones, as where its prefactor is large. Its rate adds the waiting time over any of them that lengthens the wait by a quarter or more in some method. An untested one may still be the slowest. A rate is along that one way, and counts no time in any minimum but the start. A hop's end may fall further. A single hop may be undone, so these aren't the activation energies of diffusion. Climbing-image nudged elastic bands (NEBs) ran towards the likeliest neighbouring minima. A saddle was sought at each hump, and any that converged was relaxed down both sides, until saddles, or NEBs with no hump, joined the two ends, or a few rounds had run. The lowest hops found are given, with each sort of end in turn. Rates are from harmonic transition-state theory with quantum modes and no thermal expansion, times Skodje and Truhlar's tunnelling factor for a parabolic barrier. A prefactor is one saddle's rate divided by exp(−barrier/kT), so it includes the zero-point energy, which the barrier leaves out. Every method's rate has r²SCAN's prefactor, in which any other mode within 15 cm⁻¹ of zero counts as 15. The modes are the whole cell's, at the lower cutoff. Structures and charges are r²SCAN's. In, Ga and Zn count as bonded to O within 2.65, 2.35 and 2.5 Å, and to H within 2.45, 2.2 and 2.25. A bond to O is broken or made if it passes that by 0.15 Å on both sides. Coordinates are in Å from the O, the vacant site, the H or the middle of two H.", "film's_making": "The film is modelled by 7 cubic, periodic and stoichiometric cells of 156 atoms, with no surface and no hydrogen of their own. A learned potential cooled each from a melt, at 30 K/ps from 1,900 to 700 K, at no pressure. Most compositions were cooled more slowly, but those like this one then tend to crystallise. 1 more of this film's cells was dropped for beginning to crystallise. r²SCAN relaxed the cells to zero pressure, though a cube keeps a shear stress of about 1 GPa, and aged them: it put a vacancy (neutral, and +2) or a proton at each O, or a hydride beside each metal atom, relaxed, undid that and relaxed again, and kept any form that was over 0.04 eV lower with no O–O or metal–metal bond. A wider search can still find lower ones. A sputtered or ALD film isn't made so, and its structure may differ.", "known_errors": "At 34 sites r²SCAN's search was repeated with twice the effort and another seed. Of their 50 lowest barriers, 37 stayed within 0.05 eV. The rest moved by a median of 24%, and three several-fold, mostly as the defect began in another form. At the full cutoff and with opposite finite differences, 12 hops' r²SCAN prefactors moved by 0.08 of a decade (root mean square; 20%), but the harmonic approximation itself wasn't tested. Converged again in cells eight times as large, in r²SCAN at the lower cutoff, 61 barriers moved by 0.10 eV (root mean square; 12% of their mean), and most where the defect rearranges the film widely. Nine more had saddles whose filled level lay over r²SCAN's conduction edge or within 0.3 eV of it, and at least four of those ionised. Even with their electrons kept at the defect, the nine fell by 25% on average (17% in HSE06 at those structures), and two by over 75%. At the same structures, 31 r²SCAN barriers differed in VASP by 0.05 eV (root mean square; 6%). Against the RPA at the same structures, 36 barriers of defects with H were on average 12% lower in r²SCAN, and 7 to 8% in HSE06 and DD-PBE0, while HISS's scattered by 12%. For 24 of bare vacancies, the root mean square difference was 5% in HSE06 and DD-PBE0, 10% in r²SCAN and 14% in HISS.", "lab_check": "We found no measured barrier or rate that is known to be this defect's, so these values are unchecked. Models of films' anneals and transistors' drift that were built on like calculations have missed their tests against measurements.", "cell": {"atoms": "Ga24 Zn48 O84", "side_Å": 12.56, "film's_density_g/cm³": 5.14}, "site": "cell 4, site 104 (Zn4), an O that was chosen at random, apart from its cell's others", "charges": [{"charge": "+1", "start": {"vacant_O_site_in_the_perfect_film": {"its_metals_(and_how_many_O_each_has)": "Zn at 1.90 Å (4 O), Zn at 1.92 Å (4 O), Zn at 1.95 Å (3 O), Zn at 2.04 Å (4 O)", "Bader_charge_e": -1.29, "electron's_potential_energy_over_the_mean_at_O_eV": -0.07}, "hydrogen_is": "H on metal", "hydrogen": [{"nearest_O_Å": 2.738, "its_metals": "Zn at 1.65 Å (3 O), Zn at 1.67 Å (3 O)", "Bader_charge_e": -0.42}]}, "search": "50 relaxations at neighbouring places, 47 NEBs and 52 saddles, after pooling with another search in this cell", "hops": [{"hop": "from H on metal to a hydroxyl", "saddles_on_the_way": 1, "H_moves_Å": [2.45], "film's_change": {"furthest_move": "Zn by 0.69 Å", "move_over_0.5_Å": "1 Zn", "bonds_made": "1 Zn–O"}, "saddle": {"its_unstable_mode_moves_most": "H", "hydrogen": [{"nearest_O_Å": 1.364, "next_O_Å": 2.49, "between_those_O_Å": 2.9, "its_metals": "Zn at 1.95 Å (3 O), Zn at 2.01 Å (3 O)", "Bader_charge_e": 0.11}], "imaginary_wavenumber_cm⁻¹": 1326}, "end": {"hydrogen_is": "a hydroxyl", "hydrogen": [{"nearest_O_Å": 0.981, "next_O_Å": 1.93, "between_those_O_Å": 2.89, "nearest_O's_metals": "Ga at 1.95 Å (4 O), Zn at 2.10 Å (4 O), Zn at 2.22 Å (4 O)", "Bader_charge_e": 0.58}], "trapped_electrons": {"of_the_highest_filled_level": "Zn with 3 O has 18% (and gains 0.51 e), Zn with 3 O has 16% (and gains 0.44 e), Zn with 3 O has 10% (and gains 0.20 e)", "closest_of_those_metals": "Zn–Zn at 2.45 Å, against 3.15 in the perfect film"}}, "end_over_the_start_eV": {"r²SCAN": 0.66, "HSE06": 0.57, "DD-PBE0": 0.62, "HISS": 0.78, "HSE06, relaxed": 0.6}, "barrier_eV": {"r²SCAN": 1.38, "HSE06": 1.45, "DD-PBE0": 1.54, "HISS": 1.71, "HSE06, relaxed": 1.44}, "barrier's_range_across_methods": {"eV": 0.33, "percent_of_their_mean": 22}, "zero-point_change_eV": -0.1, "rates": {"100 °C": {"prefactor_THz": 990.0, "log10_of_the_rate_per_second": {"r²SCAN": -3.7, "HSE06": -4.6, "DD-PBE0": -5.7, "HISS": -8.1, "HSE06, relaxed": -4.4}, "range_in_decades": 4.4, "H's_rate_over_D's": 4.6}, "250 °C": {"prefactor_THz": 250.0, "log10_of_the_rate_per_second": {"r²SCAN": 1.1, "HSE06": 0.4, "DD-PBE0": -0.4, "HISS": -2.0, "HSE06, relaxed": 0.5}, "range_in_decades": 3.1, "H's_rate_over_D's": 2.3}, "400 °C": {"prefactor_THz": 150.0, "log10_of_the_rate_per_second": {"r²SCAN": 3.8, "HSE06": 3.3, "DD-PBE0": 2.7, "HISS": 1.4, "HSE06, relaxed": 3.4}, "range_in_decades": 2.4, "H's_rate_over_D's": 1.9}}}, {"hop": "from H on metal to a hydroxyl", "saddles_on_the_way": 2, "H_moves_Å": [2.9], "film's_change": {"furthest_move": "Zn by 1.69 Å", "move_over_0.5_Å": "5 Zn and 1 O", "bonds_broken": "4 Zn–O", "bonds_made": "3 Zn–O"}, "saddle": {"its_unstable_mode_moves_most": "H", "hydrogen": [{"nearest_O_Å": 1.368, "next_O_Å": 2.59, "between_those_O_Å": 2.96, "nearest_O's_metals": "Ga at 1.88 Å (5 O), Ga at 1.91 Å (4 O), Zn at 2.23 Å (4 O)", "its_metals": "Zn at 1.93 Å (3 O), Zn at 2.06 Å (3 O)", "Bader_charge_e": 0.11}], "atoms_within_3.5_Å_of_the_moving_H_xyz": "H 0.00 0.00 0.00; O -0.44 -1.26 -0.28; Zn 1.66 0.95 -0.24; Zn -0.24 1.47 1.42; Ga 1.23 -1.92 -0.85; Zn -0.29 -1.70 1.90; O -1.28 0.02 2.25; O 2.58 -0.64 -1.04; O 1.64 -1.95 1.44; Ga -2.01 -1.94 -1.14; O 1.62 2.53 -1.58; O -3.29 -0.75 -0.55; Zn -3.12 -0.28 1.37; O 0.88 -1.95 -2.76", "imaginary_wavenumber_cm⁻¹": 1316}, "end": {"hydrogen_is": "a hydroxyl", "hydrogen": [{"nearest_O_Å": 0.978, "next_O_Å": 1.91, "between_those_O_Å": 2.86, "nearest_O's_metals": "Ga at 1.90 Å (5 O), Ga at 1.91 Å (4 O)", "Bader_charge_e": 0.62}], "trapped_electrons": {"of_the_highest_filled_level": "Zn with 3 O has 18% (and gains 0.51 e), Zn with 3 O has 16% (and gains 0.47 e), Zn with 3 O has 7% (and gains 0.17 e)", "closest_of_those_metals": "Zn–Zn at 2.43 Å, against 3.15 in the perfect film"}}, "end_over_the_start_eV": {"r²SCAN": 0.53, "HSE06": 0.49, "DD-PBE0": 0.6, "HISS": 0.85, "HSE06, relaxed": 0.51}, "barrier_eV": {"r²SCAN": 1.74, "HSE06": 1.77, "DD-PBE0": 1.91, "HISS": 2.16, "HSE06, relaxed": 1.8}, "barrier's_range_across_methods": {"eV": 0.42, "percent_of_their_mean": 23}, "zero-point_change_eV": -0.15, "rates": {"100 °C": {"prefactor_THz": 2100.0, "log10_of_the_rate_per_second": {"r²SCAN": -8.2, "HSE06": -8.6, "DD-PBE0": -10.4, "HISS": -13.9, "HSE06, relaxed": -9.0}, "range_in_decades": 5.7, "H's_rate_over_D's": 4.8}, "250 °C": {"prefactor_THz": 410.0, "log10_of_the_rate_per_second": {"r²SCAN": -2.1, "HSE06": -2.4, "DD-PBE0": -3.7, "HISS": -6.2, "HSE06, relaxed": -2.7}, "range_in_decades": 4.1, "H's_rate_over_D's": 2.4}, "400 °C": {"prefactor_THz": 220.0, "log10_of_the_rate_per_second": {"r²SCAN": 1.3, "HSE06": 1.1, "DD-PBE0": 0.1, "HISS": -1.8, "HSE06, relaxed": 0.9}, "range_in_decades": 3.2, "H's_rate_over_D's": 1.9}}}, {"hop": "H moves among the metals", "saddles_on_the_way": 4, "H_moves_Å": [3.58], "film's_change": {"furthest_move": "Zn by 0.90 Å", "move_over_0.5_Å": "6 Zn and 2 O", "bonds_broken": "2 Zn–O", "bonds_made": "3 Zn–O"}, "saddle": {"its_unstable_mode_moves_most": "H", "hydrogen": [{"nearest_O_Å": 2.574, "its_metals": "Zn at 1.59 Å (3 O)", "Bader_charge_e": -0.37}], "atoms_within_3.5_Å_of_the_moving_H_xyz": "H 0.00 0.00 0.00; Zn 0.76 0.44 1.33; Zn -1.54 -1.50 1.08; O 0.22 -1.38 2.16; O 0.87 2.44 0.74; O -1.85 -2.27 -0.67; O 0.94 -2.92 -0.32; O -2.58 -0.29 2.16; O -3.16 1.13 -0.48", "imaginary_wavenumber_cm⁻¹": 225}, "end": {"hydrogen_is": "H on metal", "hydrogen": [{"nearest_O_Å": 2.632, "its_metals": "Zn at 1.70 Å (3 O), Zn at 1.74 Å (3 O)", "Bader_charge_e": -0.43}]}, "end_over_the_start_eV": {"r²SCAN": 1.62, "HSE06": 1.63, "DD-PBE0": 1.61, "HISS": 1.62, "HSE06, relaxed": 1.65}, "barrier's_range_across_methods": {"eV": 0.16, "percent_of_their_mean": 7}, "zero-point_change_eV": -0.05, "other_saddles_that_slow_it": [{"over_r²SCAN's_highest_eV": {"r²SCAN": -0.06, "HSE06": -0.06, "DD-PBE0": -0.06, "HISS": -0.08}, "imaginary_wavenumber_cm⁻¹": 41, "zero-point_change_eV": -0.02, "prefactor_THz": {"100 °C": 4.5, "250 °C": 4.2, "400 °C": 4.0}}, {"over_r²SCAN's_highest_eV": {"r²SCAN": -0.08, "HSE06": -0.04, "DD-PBE0": -0.02, "HISS": 0.0}, "imaginary_wavenumber_cm⁻¹": 68, "zero-point_change_eV": -0.04, "prefactor_THz": {"100 °C": 8.8, "250 °C": 7.6, "400 °C": 7.0}}], "rates": {"100 °C": {"prefactor_THz": 31.0, "log10_of_the_rate_per_second": {"r²SCAN": -16.3, "HSE06": -16.9, "DD-PBE0": -17.4, "HISS": -18.8, "HSE06, relaxed": -17.3}, "range_in_decades": 2.5, "H's_rate_over_D's": 1.3}, "250 °C": {"prefactor_THz": 25.0, "log10_of_the_rate_per_second": {"r²SCAN": -8.1, "HSE06": -8.5, "DD-PBE0": -8.9, "HISS": -9.9, "HSE06, relaxed": -8.8}, "range_in_decades": 1.8, "H's_rate_over_D's": 1.2}, "400 °C": {"prefactor_THz": 23.0, "log10_of_the_rate_per_second": {"r²SCAN": -3.5, "HSE06": -3.9, "DD-PBE0": -4.1, "HISS": -4.9, "HSE06, relaxed": -4.1}, "range_in_decades": 1.4, "H's_rate_over_D's": 1.1}}, "notes": ["Its rates, and H's over D's (in r²SCAN), count the other saddles given too, while the barrier and the prefactor beside them are those of r²SCAN's highest alone. A height over it is from single points at both saddles, as the search left them, with spin tested only at a narrow gap. Relaxed HSE06 takes HSE06's."]}], "notes": ["The search ended while the defect was still finding lower forms, so few of this one's hops were tried."]}], "note_on_the_runs": "A run of rough relaxations has up to four, with the time of all and the steps of the longest.", "run_times": ["rough r²SCAN relaxations of a search, in our DFT code, 18 runs (156 atoms): 414 to 1,681 s each on 4 vCPUs (AMD EPYC, AMD EPYC 9755, Intel Xeon).", "rough r²SCAN bands, with their saddles and descents, in our DFT code, 27 runs (156 atoms): 262 to 6,000 s each on 4 vCPUs (AMD EPYC, Intel Xeon).", "rough r²SCAN bands, with their saddles and descents, in our DFT code, 20 runs (156 atoms): 115 to 1,254 s each on 8 vCPUs (AMD EPYC 9755).", "a rough r²SCAN saddle and its descents, in our DFT code (156 atoms): 521 s on 4 vCPUs (Intel Xeon).", "r²SCAN saddle search and single point, in our DFT code, 3 runs (156 atoms): 166 to 327 s each on 8 vCPUs (AMD EPYC, AMD EPYC 9755).", "single points in HSE06, DD-PBE0, HISS, with the search for lower states, in our DFT code, 6 runs (156 atoms): 35 to 50 s each on one H100.", "HSE06 saddle search and single point, in our DFT code, 3 runs (156 atoms): 27 to 39 s each on one H100.", "r²SCAN relaxation and single point, in our DFT code, 3 runs (156 atoms): 140 to 336 s each on 8 vCPUs (AMD EPYC, AMD EPYC 9755).", "HSE06 relaxation and single point, in our DFT code, 3 runs (156 atoms): 21 to 48 s each on one H100.", "the whole cell's rough r²SCAN force constants, by finite differences, in our DFT code, 6 runs (156 atoms): 143 to 173 s each on one H100.", "single points in r²SCAN, HSE06, DD-PBE0, HISS, with the search for lower states, in our DFT code, 3 runs (156 atoms): 38 to 46 s each on one H100."]}